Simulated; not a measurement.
{"property": "nucleation of a metal on a surface: a small cluster, flat against heaped", "metal": "Sn", "atoms": 4, "substrate": "bare β-Si₃N₄(0001)", "series": ["Sn clusters on bare β-Si₃N₄(0001), by the number of atoms", "Clusters of 4 atoms on bare β-Si₃N₄(0001), by the metal", "Clusters of 4 Sn atoms, by the substrate"], "slab": "The slab was cut from the bulk crystal, with five atomic planes. Its lowest layers are held at the bulk's places, and their cut bonds are capped with H. Its top was annealed with the learned potential PET-MAD-S 1.6, and r²SCAN+rVV10 then chose among several forms. Its cell has 123 atoms. This is the cleaved face, whose threefold Si and twofold N atoms have states in the gap. The crystal's own narrow channels run straight through the slab, to its held back. So a structure in which the slab's atoms have moved far can count some of that gain as binding.", "method": "Plane-wave PAW DFT, with a dipole correction, a 2×2 k-mesh and 0.03 eV of Gaussian smearing, from which the energies are extrapolated to none. r²SCAN+rVV10 (cutoff 510 eV) chose the structures. PBEsol (510 eV) and rev-vdW-DF2 (510 eV) relaxed those again wherever they give a value, with no wider search. All are on r²SCAN+rVV10's lattice. HSE06+D3(BJ) (510 eV) gives single points on r²SCAN+rVV10's structures. In the DFT code each final energy had a search for lower electronic states with collinear spins, which doesn't try every magnetic order. There is no spin–orbit, zero-point or thermal term, and no vibrations were calculated. The free atom is in each method's lowest state, which needn't be the real atom's.", "search": "The learned potentials PET-MAD-S v1.6.0 and PET-OMat-S v1.0.0 (with D3) and a third one relaxed 450 random, grown and altered starts, and any that split or came within 4.3 Å of its periodic image was dropped. r²SCAN+rVV10 at 450 eV on a 1×1 k-mesh shifted off Γ began to relax 10 of their low structures, and went on with 3, of which 3 had the full settings. A potential also chose some of the relaxations' steps, but every structure here ends on DFT's own forces (at most 0.06 eV/Å, or 0.08 in the other relaxed methods).", "definitions": "A cluster is heaped if an atom sits on top of others, or stands over 1.2 Å above one and clearly further from the slab, so an upright one counts. Any other is called flat, and can be tilted, puckered or even three-dimensional. Either may be a saddle. One under which a bond of the slab has parted counts apart, as reacted. Reactions, alloying and defects weren't searched for. But for their difference, the energies are of the lower of flat and heaped, and a positive binding is a gain.", "known_errors": "This method missed our own marks against measurements. In r²SCAN+rVV10, dimers' binding on metals had a median error of 47% (0.09 eV; always guessing the measured median gives 34%), too strong in 6 of 14, with the right sign in 10 of 11 changes over 0.1 eV. Lone atoms' binding, nearly all on metals, had a median error of 26% (0.53 eV; always guessing the measured median gives 15%), too strong in 21 of 26, with the right sign in 48 of 62 changes over 0.1 eV. Whether the flat cluster of six is the lower gave the observed wetting in 50 of 59 pairs, and wrongly said 'wets' in 9 and 'does not wet' in 0, while guessing that metals alone are wetted gets 50. No nitride, silica or passivated face was among these. A search of twice the effort from another seed, on 25 random pairs of this sort, ended over 0.1 eV lower for 8 of 129 structures and as much higher for 1 (by at most 1.2 eV, or 11% of that one's binding against free atoms). It found 6 forms that the first hadn't, and missed 3. With a denser mesh (and a metal one layer thicker) or a wider sheet, the binding per atom of 12 clusters of four against free atoms moved by at most 0.09 eV (2%). Heaped less flat moved by at most 0.11 eV (10% of its mean size), but for one case whose new search missed the lowest heap, by 2.0 eV.", "doubts": ["Some of these results are doubtful; see the notes after them."], "energies_eV": {"heaped less flat, for the whole cluster (positive if flat is lower)": {"r²SCAN+rVV10": 1.17, "PBEsol": 1.17, "HSE06+D3(BJ)": 1.25}, "binding per atom, against lone adatoms": {"r²SCAN+rVV10": 0.39, "PBEsol": 0.37, "HSE06+D3(BJ)": 0.4}, "binding of the last atom, against a lone adatom": {"r²SCAN+rVV10": 0.35, "PBEsol": 0.33}, "binding per atom, against free atoms": {"r²SCAN+rVV10": 4.4, "PBEsol": 4.5, "HSE06+D3(BJ)": 4.53}, "binding against two clusters, of 2 and 2 atoms": {"r²SCAN+rVV10": 0.57, "PBEsol": 0.58, "HSE06+D3(BJ)": 0.55}}, "agreement_on_the_sign": {"heaped less flat, for the whole cluster (positive if flat is lower)": "all 3 methods agree", "binding per atom, against lone adatoms": "all 3 methods agree"}, "changes_of_form": ["In rev-vdW-DF2 the flat cluster fell apart."], "structures_in_r²SCAN+rVV10": {"surface_cell_ang": [[13.16, 0.0], [-6.58, 11.4]], "flat": {"shape": "planar", "raised_atoms": 0, "distances_between_neighbours_ang": [3.26, 3.48, 3.5], "each_atom's_nearest_in_the_slab_ang": ["N 2.16", "N 2.13", "N 2.16", "N 2.32, N 2.44"], "heights_over_the_clean_slab's_highest_atom_but_H_ang": [1.53, 1.51, 1.53, 0.99], "largest_move_of_a_slab_atom_but_H_ang": 0.43, "bader_charge_e": 2.69, "atoms'_Hirshfeld_moments_muB": [0.0, 0.0, 0.0, 0.0], "moment_of_the_cell_muB": 0.0, "highest_filled_and_lowest_empty_level_on_the_mesh_from_the_vacuum_eV": [-5.05, -4.11], "binding_within_the_cluster_lifted_off_and_frozen_eV": 4.91, "binding_of_that_frozen_cluster_to_the_slab_eV": 12.68, "distance_to_its_periodic_image_ang": 6.6, "atoms_from_its_middle_ang": ["Sn 2.70 1.57 0.14", "Sn -0.55 2.80 0.12", "Sn -0.46 -0.70 0.14", "Sn -1.68 -3.67 -0.40"], "nearest_slab_atoms_ang": ["N 0.32 3.58 -1.65", "N -1.45 -0.05 -1.67", "N 2.60 0.33 -1.63", "N 0.24 -3.93 -1.68", "N -3.80 -3.51 -1.61", "Si -2.11 1.53 -1.59", "Si 2.05 3.45 -1.60", "Si 1.57 -1.03 -1.56", "Si -2.08 -6.14 -1.61", "N -1.68 -2.52 -2.98", "Si -0.66 -3.94 -3.14", "N -1.72 -5.29 -3.13", "Si -0.99 -0.90 -3.07", "Si 3.16 1.11 -3.06", "Si -0.66 3.70 -3.06", "Si -3.41 -2.67 -3.05"]}, "heaped": {"shape": "three-dimensional", "raised_atoms": 1, "distances_between_neighbours_ang": [2.92, 2.92, 2.92, 3.62, 3.62, 3.62], "each_atom's_nearest_in_the_slab_ang": ["N 2.14", "N 2.14", "N 4.45", "N 2.14"], "heights_over_the_clean_slab's_highest_atom_but_H_ang": [1.45, 1.45, 3.49, 1.45], "largest_move_of_a_slab_atom_but_H_ang": 0.34, "bader_charge_e": 1.86, "atoms'_Hirshfeld_moments_muB": [0.0, 0.0, 0.0, 0.0], "moment_of_the_cell_muB": 0.0, "highest_filled_and_lowest_empty_level_on_the_mesh_from_the_vacuum_eV": [-4.7, -3.79], "binding_within_the_cluster_lifted_off_and_frozen_eV": 7.45, "binding_of_that_frozen_cluster_to_the_slab_eV": 8.98, "distance_to_its_periodic_image_ang": 9.9, "atoms_from_its_middle_ang": ["Sn 2.07 0.27 -0.51", "Sn -0.80 -1.93 -0.51", "Sn 0.00 0.00 1.53", "Sn -1.27 1.66 -0.51"], "nearest_slab_atoms_ang": ["N -1.97 -1.39 -2.21", "N -0.22 2.40 -2.21", "N 2.18 -1.01 -2.21", "Si 1.14 -2.36 -2.18", "Si -2.61 0.19 -2.18", "Si 1.47 2.16 -2.18", "Si 2.69 -0.19 -3.64", "Si -1.51 -2.23 -3.64", "Si -1.18 2.43 -3.64", "N 0.22 -2.42 -3.67", "N 1.98 1.40 -3.67", "N -2.21 1.01 -3.67"]}}, "states_in_HSE06+D3(BJ)": {"flat": {"moment_of_the_cell_muB": 0.0, "highest_filled_and_lowest_empty_level_on_the_mesh_from_the_vacuum_eV": [-5.26, -3.91]}, "heaped": {"moment_of_the_cell_muB": 0.0, "highest_filled_and_lowest_empty_level_on_the_mesh_from_the_vacuum_eV": [-4.85, -3.54]}, "clean slab": {"band_edges_from_the_vacuum_on_a_3x3_mesh_through_Gamma_eV": [-6.75, -3.02]}, "D3's_part_of_heaped_less_flat_which_can_jump_with_coordination_eV": 0.27}, "lone_adatom": {"binding_against_the_free_atom_eV": {"r²SCAN+rVV10": 4.01, "PBEsol": 4.13, "rev-vdW-DF2": 4.03, "HSE06+D3(BJ)": 4.14}, "in_r²SCAN+rVV10": {"each_atom's_nearest_in_the_slab_ang": ["N 2.42, N 2.48, Si 2.67"], "heights_over_the_clean_slab's_highest_atom_but_H_ang": [1.2], "largest_move_of_a_slab_atom_but_H_ang": 0.42, "bader_charge_e": 0.84, "atoms'_Hirshfeld_moments_muB": [0.0], "moment_of_the_cell_muB": 0.0, "highest_filled_and_lowest_empty_level_on_the_mesh_from_the_vacuum_eV": [-5.18, -3.42]}}, "free_atom's_unpaired_electrons": {"r²SCAN+rVV10": 2.0, "PBEsol": 2.0, "rev-vdW-DF2": 2.0, "HSE06+D3(BJ)": 2.0}, "clean_slab_in_r²SCAN+rVV10": {"band_edges_from_the_vacuum_on_a_3x3_mesh_through_Gamma_eV": [-6.19, -3.34]}, "other_runs": "Those of the lone adatom, the clean slab and the other references are in this pair's record of two atoms, and each smaller cluster's in its own.", "notes_on_the_results": {"doubts": ["The program questioned the state or energy of the lone adatom in HSE06+D3(BJ) (dispersion_reference_change), the heaped cluster of 3 in r²SCAN+rVV10 (unconfirmed_state), the flat cluster in HSE06+D3(BJ) (dispersion_reference_change), the free atom in PBEsol (fractionally_occupied_shell) and the free atom in rev-vdW-DF2 (fractionally_occupied_shell)."]}, "run_times": ["relaxations with a learned potential, and not DFT, 5 runs (127 atoms): 1 to 22 s each on one shared H100.", "search for a cluster's structures on the learned potential PET-MAD-S v1.6.0 (127 atoms): 1,106 s on 8 vCPUs (AMD EPYC).", "search for a cluster's structures on the learned potential PET-OMat-S v1.0.0 (127 atoms): 485 s on 8 vCPUs (Intel Xeon).", "r²SCAN+rVV10 points of a first look at a cluster, in the DFT code, 4 runs (127 atoms): 137 to 479 s each on 8 vCPUs (AMD EPYC 9755, Intel Xeon).", "r²SCAN+rVV10 points of a first look at a cluster (first steps chosen on PET-MAD-S v1.6.0, corrected to them), in the DFT code, 3 runs (127 atoms): 126 to 183 s each on 8 vCPUs (AMD EPYC, AMD EPYC 9755, Intel Xeon).", "r²SCAN+rVV10 points of a first look at a cluster (first steps chosen on PET-OMat-S v1.0.0, corrected to them), in the DFT code, 3 runs (127 atoms): 130 to 283 s each on 8 vCPUs (AMD EPYC 9755, Intel Xeon).", "r²SCAN+rVV10 points that relax a cluster (first steps chosen on PET-OMat-S v1.0.0, corrected to them), in the DFT code (127 atoms): 98 s on 8 vCPUs (Intel Xeon).", "r²SCAN+rVV10 points that relax a cluster (first steps chosen on PET-MAD-S v1.6.0, corrected to them), in the DFT code (127 atoms): 31 s on 8 vCPUs (AMD EPYC).", "r²SCAN+rVV10 points that relax a cluster, in the DFT code (127 atoms): 20 s on 8 vCPUs (AMD EPYC).", "r²SCAN+rVV10 points that relax a cluster, with the search for lower states (first steps chosen on PET-OMat-S v1.0.0, corrected to them), in the DFT code (127 atoms): 664 s on 16 vCPUs (Intel Xeon).", "r²SCAN+rVV10 points that relax a cluster, with the search for lower states (first steps chosen on PET-MAD-S v1.6.0, corrected to them), in the DFT code (127 atoms): 373 s on 16 vCPUs (Intel Xeon).", "r²SCAN+rVV10 points that relax a cluster, with the search for lower states, in the DFT code (127 atoms): 303 s on 16 vCPUs (Intel Xeon).", "PBEsol points that relax a cluster, with the search for lower states (first steps chosen on PET-OMat-S v1.0.0, corrected to them), in the DFT code (127 atoms): 104 s on 16 vCPUs (AMD EPYC).", "rev-vdW-DF2 points that relax a cluster, with the search for lower states (first steps chosen on PET-OMat-S v1.0.0, corrected to them), in the DFT code (127 atoms): 199 s on 16 vCPUs (AMD EPYC).", "HSE06+D3(BJ) single point of a cluster on its slab, with the search for lower states, in the DFT code, 2 runs (127 atoms): 42 to 62 s each on one H100.", "r²SCAN+rVV10 single points of a cluster lifted off its slab, with the search for lower states, in the DFT code, 2 runs (4 atoms): 168 to 851 s each on 8 vCPUs (AMD EPYC, Intel Xeon).", "PBEsol points that relax a cluster, with the search for lower states, in the DFT code (127 atoms): 123 s on 16 vCPUs (AMD EPYC).", "rev-vdW-DF2 points that relax a cluster, with the search for lower states, in the DFT code (127 atoms): 387 s on 16 vCPUs (Intel Xeon)."]}